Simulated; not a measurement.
{"series": "Wet etching by F⁻, with 3 further water molecules: Si(OH)₃ bound to a bridging C", "what_changes": "the group that leaves", "about": "These values are gathered from the members' own records, and the series may have further members that aren't given here. A pair of members is compared in the methods that have both. The methods disagree on it if two put it in opposite orders, each by more than any stated margin, and it's otherwise too close to tell if one is within that margin. Signs are counted likewise. A percentage is null where the mean size is within the margin. Agreement between methods doesn't show that they're right.", "quantities": [{"quantity": "the free-energy barrier at 25 °C, in kJ/mol, as the largest rise from the separate reactants, their complex or an intermediate", "methods_and_checks": ["Each cluster is a free molecule, whose name gives the bond that breaks after a dash, or as atoms 1 and 2 of its SMILES, and one step's rate isn't a film's etch rate. The functionals' values are def2-TZVPD single points by PySCF 2.15.1, in SMD water unless another continuum is named, on B3LYP-D4's structures, which a learned potential proposed, and with B3LYP-D4's vibrations. Any CCSD(T) is Psi4 1.11's DLPNO, with MP2's correction to the basis limit and ωB97M-V's solvation. The separate reactants are the cluster alone, and the etchant with its waters, each at 1 mol/L but for water, which is pure. Every method's barrier is along the path whose top is the lowest found by ωB97M-V, though it may start from a minimum beside that path, and every method's highest free energy is on that same path, which needn't be the lowest by the other methods. These calculations missed their check against measurements. ωB97M-V's barriers are 13 kJ/mol (17%) off on average for molecules in water, and order 49 of 53 clearly different pairs rightly, but its differences are about as far off as the measured ones are large. Against films' etch rates it's 27 kJ/mol (30%) off for Si, Ge and their compounds, and 44 (54%) too low for metals' oxides. It orders only 24 of 35 clear pairs of films rightly, and wrongly makes nitride faster than silica in dilute HF, and Ge slower than Si in H₂O₂."], "members": [{"member": "Si(OH)₃–CH₃", "note": "Associative.", "ωB97M-V": 158.2, "PBE0-D3(BJ)": 156.2, "r²SCAN-D4": 146.7, "LC-ωPBE-D3(BJ)": 173.5, "CCSD(T)": 160.3, "ωB97M-V in C-PCM": 150.0}, {"member": "Si(OH)₃–CH₂CH₂SiH₃", "note": "Associative.", "ωB97M-V": 166.2, "PBE0-D3(BJ)": 162.6, "r²SCAN-D4": 148.5, "LC-ωPBE-D3(BJ)": 181.0, "ωB97M-V in C-PCM": 161.9}, {"member": "Si(OH)₃–CH₂SiH₃", "note": "Associative.", "ωB97M-V": 136.3, "PBE0-D3(BJ)": 135.0, "r²SCAN-D4": 125.7, "LC-ωPBE-D3(BJ)": 155.9, "CCSD(T)": 136.8, "ωB97M-V in C-PCM": 125.6}, {"member": "Si(OH)₃–CH₂Si(OH)₃", "note": "Associative.", "ωB97M-V": 125.1, "PBE0-D3(BJ)": 123.7, "r²SCAN-D4": 117.1, "LC-ωPBE-D3(BJ)": 146.2, "ωB97M-V in C-PCM": 115.9}, {"member": "Si(OH)₃–CH(SiH₃)₂", "note": "Associative.", "ωB97M-V": 107.0, "PBE0-D3(BJ)": 106.2, "r²SCAN-D4": 96.7, "LC-ωPBE-D3(BJ)": 126.4, "ωB97M-V in C-PCM": 96.4}, {"member": "Si(OH)₃–C(SiH₃)₃", "note": "Associative.", "ωB97M-V": 77.0, "PBE0-D3(BJ)": 78.0, "r²SCAN-D4": 70.4, "LC-ωPBE-D3(BJ)": 97.7, "ωB97M-V in C-PCM": 69.5}], "agreement": {"margin": 4.0, "all methods": {"on_each_member's_sign": {"agree": 6, "disagree": 0}, "on_each_pair's_order": {"agree": 14, "disagree": 0, "too_close_to_tell": 1}}, "PBE0-D3(BJ) against ωB97M-V": {"on_each_member's_sign": {"agree": 6, "disagree": 0}, "on_each_pair's_order": {"agree": 15, "disagree": 0}, "mean_difference": -1.35, "mean_absolute_difference_as_percent_of_the_mean_size": 1.3, "mean_absolute_difference_in_changes_between_members_as_percent_of_their_mean_size": 4.4}, "r²SCAN-D4 against ωB97M-V": {"on_each_member's_sign": {"agree": 6, "disagree": 0}, "on_each_pair's_order": {"agree": 14, "disagree": 0, "too_close_to_tell": 1}, "mean_difference": -10.8, "mean_absolute_difference_as_percent_of_the_mean_size": 8.4, "mean_absolute_difference_in_changes_between_members_as_percent_of_their_mean_size": 10.9}, "LC-ωPBE-D3(BJ) against ωB97M-V": {"on_each_member's_sign": {"agree": 6, "disagree": 0}, "on_each_pair's_order": {"agree": 15, "disagree": 0}, "mean_difference": 18.5, "mean_absolute_difference_as_percent_of_the_mean_size": 14.4, "mean_absolute_difference_in_changes_between_members_as_percent_of_their_mean_size": 7.8}, "ωB97M-V in C-PCM against ωB97M-V": {"on_each_member's_sign": {"agree": 6, "disagree": 0}, "on_each_pair's_order": {"agree": 15, "disagree": 0}, "mean_difference": -8.42, "mean_absolute_difference_as_percent_of_the_mean_size": 6.6, "mean_absolute_difference_in_changes_between_members_as_percent_of_their_mean_size": 6.9}, "CCSD(T) against ωB97M-V": {"on_each_member's_sign": {"agree": 2, "disagree": 0}, "on_each_pair's_order": {"agree": 1, "disagree": 0}, "mean_difference": 1.3, "mean_absolute_difference_as_percent_of_the_mean_size": 0.9, "mean_absolute_difference_in_changes_between_members_as_percent_of_their_mean_size": 7.3}}}, {"quantity": "the path's highest free energy above the separate reactants at 25 °C, in kJ/mol", "methods_and_checks": ["Each cluster is a free molecule, whose name gives the bond that breaks after a dash, or as atoms 1 and 2 of its SMILES, and one step's rate isn't a film's etch rate. The functionals' values are def2-TZVPD single points by PySCF 2.15.1, in SMD water unless another continuum is named, on B3LYP-D4's structures, which a learned potential proposed, and with B3LYP-D4's vibrations. Any CCSD(T) is Psi4 1.11's DLPNO, with MP2's correction to the basis limit and ωB97M-V's solvation. The separate reactants are the cluster alone, and the etchant with its waters, each at 1 mol/L but for water, which is pure. Every method's barrier is along the path whose top is the lowest found by ωB97M-V, though it may start from a minimum beside that path, and every method's highest free energy is on that same path, which needn't be the lowest by the other methods. These calculations missed their check against measurements. ωB97M-V's barriers are 13 kJ/mol (17%) off on average for molecules in water, and order 49 of 53 clearly different pairs rightly, but its differences are about as far off as the measured ones are large. Against films' etch rates it's 27 kJ/mol (30%) off for Si, Ge and their compounds, and 44 (54%) too low for metals' oxides. It orders only 24 of 35 clear pairs of films rightly, and wrongly makes nitride faster than silica in dilute HF, and Ge slower than Si in H₂O₂."], "members": [{"member": "Si(OH)₃–CH₃", "ωB97M-V": 158.2, "PBE0-D3(BJ)": 156.2, "r²SCAN-D4": 144.9, "LC-ωPBE-D3(BJ)": 173.5, "CCSD(T)": 160.3, "ωB97M-V in C-PCM": 150.0}, {"member": "Si(OH)₃–CH₂CH₂SiH₃", "ωB97M-V": 166.2, "PBE0-D3(BJ)": 162.6, "r²SCAN-D4": 148.5, "LC-ωPBE-D3(BJ)": 181.0, "ωB97M-V in C-PCM": 161.9}, {"member": "Si(OH)₃–CH₂SiH₃", "ωB97M-V": 136.3, "PBE0-D3(BJ)": 135.0, "r²SCAN-D4": 125.7, "LC-ωPBE-D3(BJ)": 155.9, "CCSD(T)": 136.8, "ωB97M-V in C-PCM": 125.6}, {"member": "Si(OH)₃–CH₂Si(OH)₃", "ωB97M-V": 125.1, "PBE0-D3(BJ)": 123.7, "r²SCAN-D4": 113.8, "LC-ωPBE-D3(BJ)": 146.2, "ωB97M-V in C-PCM": 115.9}, {"member": "Si(OH)₃–CH(SiH₃)₂", "ωB97M-V": 107.0, "PBE0-D3(BJ)": 106.2, "r²SCAN-D4": 96.7, "LC-ωPBE-D3(BJ)": 126.4, "ωB97M-V in C-PCM": 96.4}, {"member": "Si(OH)₃–C(SiH₃)₃", "ωB97M-V": 77.0, "PBE0-D3(BJ)": 78.0, "r²SCAN-D4": 66.6, "LC-ωPBE-D3(BJ)": 97.7, "ωB97M-V in C-PCM": 66.2}], "agreement": {"margin": 4.0, "all methods": {"on_each_member's_sign": {"agree": 6, "disagree": 0}, "on_each_pair's_order": {"agree": 14, "disagree": 0, "too_close_to_tell": 1}}, "PBE0-D3(BJ) against ωB97M-V": {"on_each_member's_sign": {"agree": 6, "disagree": 0}, "on_each_pair's_order": {"agree": 15, "disagree": 0}, "mean_difference": -1.35, "mean_absolute_difference_as_percent_of_the_mean_size": 1.3, "mean_absolute_difference_in_changes_between_members_as_percent_of_their_mean_size": 4.4}, "r²SCAN-D4 against ωB97M-V": {"on_each_member's_sign": {"agree": 6, "disagree": 0}, "on_each_pair's_order": {"agree": 14, "disagree": 0, "too_close_to_tell": 1}, "mean_difference": -12.3, "mean_absolute_difference_as_percent_of_the_mean_size": 9.6, "mean_absolute_difference_in_changes_between_members_as_percent_of_their_mean_size": 7.6}, "LC-ωPBE-D3(BJ) against ωB97M-V": {"on_each_member's_sign": {"agree": 6, "disagree": 0}, "on_each_pair's_order": {"agree": 15, "disagree": 0}, "mean_difference": 18.5, "mean_absolute_difference_as_percent_of_the_mean_size": 14.4, "mean_absolute_difference_in_changes_between_members_as_percent_of_their_mean_size": 7.8}, "ωB97M-V in C-PCM against ωB97M-V": {"on_each_member's_sign": {"agree": 6, "disagree": 0}, "on_each_pair's_order": {"agree": 15, "disagree": 0}, "mean_difference": -8.97, "mean_absolute_difference_as_percent_of_the_mean_size": 7.0, "mean_absolute_difference_in_changes_between_members_as_percent_of_their_mean_size": 6.8}, "CCSD(T) against ωB97M-V": {"on_each_member's_sign": {"agree": 2, "disagree": 0}, "on_each_pair's_order": {"agree": 1, "disagree": 0}, "mean_difference": 1.3, "mean_absolute_difference_as_percent_of_the_mean_size": 0.9, "mean_absolute_difference_in_changes_between_members_as_percent_of_their_mean_size": 7.3}}}]}